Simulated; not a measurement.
{"film": "amorphous Ga₂O₃", "defect": "a doubly ionised oxygen vacancy", "series": "Oxygen vacancies in whole cells of amorphous In–Ga–Zn oxides, from film to film", "method": "Plane-wave PAW DFT in our DFT code, at the one k-point (¼, ¼, ¼) and at the film's own fixed lattice. r²SCAN found the structures, with the middle of a smooth cutoff at 330 eV in the searches and then at 540 eV. HSE06, DD-PBE0 and HISS are single points at those structures, at 510 eV. DD-PBE0 has 1/ε∞ = 0.307 of exact exchange, by the film's calculated ε∞, and HISS is a double range-separated hybrid. An even number of electrons was relaxed without spin, and then tested for a lower magnetic state in r²SCAN, but not in the hybrids. \"HSE06, relaxed\" has each structure converged again in HSE06. The search alone was at the k-point (½, ½, ½). A site is named by the metals about its O in the perfect film. A vacancy's site is the O's place that is left over when all O are matched to those by the least movement. The vacancy was relaxed at every O, and again with each near O halfway into it. Further starts came from a learned potential, which relaxed nine hard shakes at every O, and annealed the 16 lowest sites for 16 ps at up to 900 K. The neutral vacancy was relaxed at every O and about the lowest ionised forms, with metals drawn together, but had no anneal of its own, which may raise the level. A neutral form counts only if it keeps its electrons, though one that gives them to the conduction band may lie lower. A minimum or a hop wasn't kept if its atoms that move over 0.5 Å (16 or more, for a neutral form) form a chain across the cell, and so join their own images. A glass can relax for good when it's disturbed. So at low or limiting minima the defect was undone and the film relaxed, and any gain of over 0.05 eV was added back there, and at each minimum that is nearer to that film than to the first. That test can miss a gain, so a low site may still owe some of its depth to one. It can also find a gain that a form hadn't taken, which puts that form too high. A vacancy's O was put back in its own place and in other holes, 24 of them for the lowest sites. Hops between those minima were then tried in rounds, the likeliest to carry the flow first, by nudged elastic bands, and each saddle was converged and relaxed down both sides. It gets the lesser of their gains, and lies no lower than either. A converged elastic band also joins its own ends, at its top, and a low one that failed to was run longer, with twice the images. A band can step over a narrow saddle or a gain, or pass through a minimum or a hop that spans the cell, and so may join its ends too low. A minimum's chain across the cell was counted from the first film. But once the search had ended, up to two refused minima of charge +2 were tested further, if they lay over 0.05 eV under the lowest and had no chain as counted from a film that had relaxed for good. Each was kept if it stayed that low after more tests for a gain, and also after allowing for its change against plain vacancies in a cell four times as large. A gain that those tests found was also added back at any kept minimum that is nearer to its film than to every earlier one. The long-range barrier is the top of the lowest way that was found from a site to its own periodic image, over the cell's lowest site, without the zero-point energy. The diffusivity D is that of one defect in equilibrium on the whole periodic network, as the mean of three axes. The search aims at the lowest way in any direction, so D is often that of one channel, which repeats from cell to cell. Rates are from harmonic transition-state theory with quantum modes and no thermal expansion, times Skodje and Truhlar's tunnelling factor for a parabolic barrier. A prefactor is one saddle's rate divided by exp(−barrier/kT), so it includes the zero-point energy, which the barrier leaves out. Every method's rate has r²SCAN's prefactor, in which any other mode within 15 cm⁻¹ of zero counts as 15. The modes are the whole cell's, at the search's settings. A site's share of the time includes its vibrations' free energy, and a rate from the lowest site counts only for that site's share. Only the sites and saddles that matter most were converged at 540 eV, and have their own hybrids and modes. The rest keep the search's energies, moved as those moved on average, though a hybrid can reorder them by a few tenths of an eV. A linear fit of ours, of the hybrids' energies to interatomic distances, then picked any further minima of charge +2 that a hybrid might put under the lowest, and up to three of those were converged too. One was passed over if it lay in another relaxed film, or if its own or a neighbour's undoing showed a gain in r²SCAN, or by that fit one of over half its depth in a hybrid. No value is the fit's. It also picked saddles to converge, where their assumed heights made a hybrid's way across seem too low or too high. A step's free energy is never taken as lower than that of either end. Where unconverged minima more than halved D in that way, the weightiest were converged too. A missed hop would make D too low, and a missed deeper site too high. A real film also has rarer and deeper sites than one cell, and other defects that trap, so fewer defects should move more slowly there. A formation energy has the Fermi level at the same method's conduction edge, with the atoms at rest, counts O from ½O₂ and H from ½H₂, and has Kumagai and Oba's correction for a charge's images, as the mean over the cell's converged structures at that charge. The level is the Fermi level at which the lowest forms that were found at the two charges tie, wherever they lie in the cell. It's counted from that edge, so one in the gap is negative. D is the vacancy's, as the net flow of O that it carries, and not a tracer's. D at the edge is for the Fermi level at the conduction edge, if the ionised vacancy freely becomes the cell's lowest neutral one, which is assumed not to move. That one's hops would raise it, and a lower neutral form would lower it. It leaves out the charge +1, and the change in vibrations between those two. In, Ga and Zn count as bonded to O within 2.65, 2.35 and 2.5 Å, and to H within 2.45, 2.2 and 2.25. A bond to O is broken or made if it passes that by 0.15 Å on both sides.", "film's_making": "The film is modelled by 8 cubic, periodic and stoichiometric cells of 180 atoms, with no surface and no hydrogen of their own. A learned potential cooled each from a melt, at 10 K/ps from 1,900 to 700 K, at no pressure. r²SCAN relaxed the cells to zero pressure, though a cube keeps a shear stress of about 1 GPa, and aged them: it put a vacancy (neutral, and +2) or a proton at each O, or a hydride beside each metal atom, relaxed, undid that and relaxed again, and kept any form that was over 0.04 eV lower with no O–O or metal–metal bond. A wider search can still find lower ones. A sputtered or ALD film isn't made so, and its structure may differ.", "known_errors": "An ionised vacancy's change fills much of so small a cell, so one cell's figures are rough. In six cells of different compositions, r²SCAN's search went on with more starts at every O, about 65% more hops and a longer anneal at 1,000 K. That found a lower way across in three, by 0.10 to 0.32 eV, and moved the barrier by 0.13 eV (root mean square; 9%) and D at 300 °C by 0.9 of a decade. In 12 cells the lowest site and the two weightiest saddles were converged again in a cell eight times as large, in r²SCAN at the lower cutoff and with no new search. The heights of 19 saddles moved by 0.27 eV (root mean square; 19% of the mean barrier), and by up to 0.8, while 5 didn't converge. None of those cells was of lowered density. A minimum that is nearer to several relaxed films than to the first takes the greatest of their gains, which may be too much. At the search's own sites every method takes r²SCAN's gain, which the lowest has in about a third of the cells. Some of a site's depth in a hybrid may be a gain of the film's that r²SCAN lacks. The remaining tests were of single hops in such films. At the full cutoff and with opposite finite differences, 12 hops' r²SCAN prefactors moved by 0.08 of a decade (root mean square; 20%), but the harmonic approximation itself wasn't tested. At the same structures, 31 r²SCAN barriers differed in VASP by 0.05 eV (root mean square; 6%). Against the RPA at the same structures, 36 barriers of defects with H were on average 12% lower in r²SCAN, and 7 to 8% in HSE06 and DD-PBE0, while HISS's scattered by 12%. For 24 of bare vacancies, the root mean square difference was 5% in HSE06 and DD-PBE0, 10% in r²SCAN and 14% in HISS.", "lab_check": "We found no measured barrier or rate that is known to be this defect's, so these values are unchecked. Models of films' anneals and transistors' drift that were built on like calculations have missed their tests against measurements.", "cell": {"name": "cell 6", "atoms": "Ga72 O108", "side_Å": 12.91, "film's_density_g/cm³": 5.26, "defects_per_cm³": "5e+20"}, "search": "815 relaxations and 675 tried hops gave 669 minima and 372 saddles that were kept. Of those, 6 sites and 12 tops were converged at 540 eV and kept, which in r²SCAN at 300 °C have 100% of the defect's time and 71% of the resistance. The main ones are given.", "lowest_sites": [{"site": "O 167 (Ga3)", "film's_change": {"furthest_move": "Ga by 2.78 Å", "move_over_0.5_Å": "11 Ga and 13 O", "bonds_broken": "10 Ga–O", "bonds_made": "14 Ga–O"}, "over_the_lowest_eV": {"r²SCAN": 0.0, "HSE06": 0.14, "DD-PBE0": 0.3, "HSE06, relaxed": 0.15}, "share_of_the_defect's_time_in_r²SCAN": {"100 °C": "28%", "400 °C": "28%"}, "notes": ["Here or in a minimum beside it the film itself has relaxed for good, for which 0.26 eV, from the search, was added to every method's energy."]}, {"site": "O 167 (Ga3)", "film's_change": {"furthest_move": "Ga by 2.79 Å", "move_over_0.5_Å": "12 Ga and 15 O", "bonds_broken": "10 Ga–O", "bonds_made": "15 Ga–O"}, "over_the_lowest_eV": {"r²SCAN": 0.01, "HSE06": 0.18, "DD-PBE0": 0.36, "HSE06, relaxed": 0.15}, "share_of_the_defect's_time_in_r²SCAN": {"100 °C": "71%", "400 °C": "66%"}, "notes": ["Converging it again in HSE06 moved an atom by 0.5 Å, to the same structure as another site, so the two count once in relaxed HSE06.", "Here or in a minimum beside it the film itself has relaxed for good, for which 0.26 eV, from the search, was added to every method's energy."]}, {"site": "O 150 (Ga3)", "film's_change": {"furthest_move": "O by 1.54 Å", "move_over_0.5_Å": "2 O and 3 Ga", "bonds_broken": "5 Ga–O", "bonds_made": "4 Ga–O"}, "over_the_lowest_eV": {"r²SCAN": 0.19, "HSE06": 0.0, "DD-PBE0": 0.0, "HISS": 0.0, "HSE06, relaxed": 0.0}, "share_of_the_defect's_time_in_r²SCAN": {"100 °C": "0%", "400 °C": "0%"}, "notes": ["Here or in a minimum beside it the film itself has relaxed for good, for which 0.06 eV, from the search, was added to every method's energy."]}], "lowest_way_across_in_r²SCAN": {"steps": 10, "sites": "O 167 (Ga3), O 89 (Ga3), O 150 (Ga3), O 146 (Ga3), O 93 (Ga3), O 113 (Ga3), O 167 (Ga3)"}, "limiting_steps": [{"step": "the film rearranges about the defect", "top": "a saddle", "sites": ["Ga3"], "O_moves_Å": 1.06, "film's_change": {"furthest_move": "O by 1.06 Å", "move_over_0.5_Å": "3 O and 1 Ga", "bonds_broken": "2 Ga–O", "bonds_made": "1 Ga–O"}, "moving_O's_metals": "Ga at 1.81 Å (5 O), Ga at 1.83 Å (4 O)", "atoms_within_3.5_Å_of_the_moving_O_xyz": "O 0.00 0.00 0.00; Ga -1.33 1.04 -0.66; Ga 0.65 0.20 1.70; Ga -0.11 -2.40 0.41; O 1.10 -1.65 1.64; O -2.12 -0.07 -1.96; O -2.92 0.27 0.65; O -1.94 -2.28 0.15; O -0.77 0.02 2.96; O 1.82 1.47 2.08; O -1.77 2.54 0.52; Ga 2.95 0.80 -0.96; O 1.80 1.73 -2.08; O 0.62 -3.06 -1.12; O -1.07 2.47 -2.01; Ga -2.52 -0.44 2.29; Ga -2.73 -1.69 -1.38", "imaginary_wavenumber_cm⁻¹": 58, "over_the_lowest_site_eV": {"r²SCAN": 1.82, "HSE06": 1.77, "DD-PBE0": 1.88, "HSE06, relaxed": 1.78}, "prefactor_from_r²SCAN's_lowest_site_THz": {"100 °C": 12.0, "200 °C": 19.0, "300 °C": 25.0, "400 °C": 29.0}, "share_of_the_network's_resistance_in_r²SCAN": {"100 °C": "27%", "400 °C": "20%"}, "sets_the_barrier_in": ["r²SCAN"], "notes": ["Here or in a minimum beside it the film itself has relaxed for good, for which 0.04 eV, from the search, was added to every method's energy."]}, {"step": "the film rearranges about the defect", "top": "a saddle", "sites": ["Ga3"], "O_moves_Å": 1.61, "film's_change": {"furthest_move": "O by 1.61 Å", "move_over_0.5_Å": "5 O and 1 Ga", "bonds_broken": "4 Ga–O", "bonds_made": "3 Ga–O"}, "moving_O's_metals": "Ga at 1.81 Å (5 O), Ga at 1.83 Å (5 O)", "imaginary_wavenumber_cm⁻¹": 141, "over_the_lowest_site_eV": {"r²SCAN": 1.84, "HSE06": 1.81, "DD-PBE0": 1.96, "HSE06, relaxed": 1.81}, "prefactor_from_r²SCAN's_lowest_site_THz": {"100 °C": 26.0, "200 °C": 34.0, "300 °C": 40.0, "400 °C": 44.0}, "share_of_the_network's_resistance_in_r²SCAN": {"100 °C": "26%", "400 °C": "14%"}}, {"step": "O moves into the vacancy", "top": "a saddle", "sites": ["Ga3", "Ga3"], "O_moves_Å": 1.3, "film's_change": {"furthest_move": "O by 1.62 Å", "move_over_0.5_Å": "6 O and 2 Ga", "bonds_broken": "7 Ga–O", "bonds_made": "5 Ga–O"}, "moving_O's_metals": "Ga at 1.75 Å (4 O), Ga at 1.77 Å (4 O)", "imaginary_wavenumber_cm⁻¹": 73, "over_the_lowest_site_eV": {"r²SCAN": 1.63, "HSE06": 1.64, "DD-PBE0": 1.72, "HSE06, relaxed": 1.64}, "prefactor_from_r²SCAN's_lowest_site_THz": {"100 °C": 0.73, "200 °C": 1.2, "300 °C": 1.5, "400 °C": 1.8}, "share_of_the_network's_resistance_in_r²SCAN": {"100 °C": "4%", "400 °C": "21%"}}, {"step": "the film rearranges about the defect", "top": "a saddle", "sites": ["Ga3"], "O_moves_Å": 1.6, "film's_change": {"furthest_move": "O by 1.60 Å", "move_over_0.5_Å": "3 O and 1 Ga", "bonds_broken": "2 Ga–O", "bonds_made": "4 Ga–O"}, "moving_O's_metals": "Ga at 1.81 Å (5 O), Ga at 1.83 Å (5 O)", "imaginary_wavenumber_cm⁻¹": 139, "over_the_lowest_site_eV": {"r²SCAN": 1.8, "HSE06": 1.78, "DD-PBE0": 1.92, "HSE06, relaxed": 1.78}, "prefactor_from_r²SCAN's_lowest_site_THz": {"100 °C": 3.5, "200 °C": 4.8, "300 °C": 5.7, "400 °C": 6.3}, "share_of_the_network's_resistance_in_r²SCAN": {"100 °C": "10%", "400 °C": "4%"}, "sets_the_barrier_in": ["HSE06", "DD-PBE0", "HSE06, relaxed"]}, {"step": "O moves into the vacancy", "top": "a saddle", "sites": ["Ga4", "Ga4"], "O_moves_Å": 1.61, "film's_change": {"furthest_move": "O by 1.61 Å", "move_over_0.5_Å": "6 O", "bonds_broken": "5 Ga–O", "bonds_made": "3 Ga–O"}, "imaginary_wavenumber_cm⁻¹": 81, "over_the_lowest_site_eV": {"r²SCAN": 2.11, "HSE06": 1.93, "DD-PBE0": 1.97, "HSE06, relaxed": 1.93}, "prefactor_from_r²SCAN's_lowest_site_THz": {"100 °C": 0.19, "200 °C": 0.43, "300 °C": 0.69, "400 °C": 0.92}, "share_of_the_network's_resistance_in_r²SCAN": {"100 °C": "0%", "400 °C": "0%"}, "sets_the_barrier_in": ["HISS"]}], "long-range_barrier_eV": {"r²SCAN": 1.82, "HSE06": 1.78, "DD-PBE0": 1.92, "HISS": 1.99, "HSE06, relaxed": 1.78}, "its_range_across_methods": {"eV": 0.21, "percent_of_their_mean": 11}, "that_barrier_plus_the_lowest_site's_formation_energy_eV": {"r²SCAN": 4.84, "HSE06": 5.12, "DD-PBE0": 6.27, "HISS": 6.0, "HSE06, relaxed": 5.22}, "plainly_relaxed_vacancies_over_the_lowest_site_in_r²SCAN_eV": {"least": 0.18, "median": 1.84}, "level_(+2/0)_between_the_lowest_forms,_from_the_conduction_edge_eV": {"r²SCAN": 0.02, "HSE06": -0.21, "DD-PBE0": -0.66, "HISS": -0.33, "HSE06, relaxed": -0.25}, "diffusivity": {"100 °C": {"log10_of_D_in_cm²/s": {"r²SCAN": -26.3, "DD-PBE0": -25.7, "HISS": -28.1}, "range_in_decades": 3.8, "log10_of_D_at_the_edge": {"r²SCAN": -26.4, "HSE06": -29.7, "DD-PBE0": -43.4, "HISS": -36.9, "HSE06, relaxed": -30.7}}, "200 °C": {"log10_of_D_in_cm²/s": {"r²SCAN": -21.0, "HSE06": -19.4, "DD-PBE0": -20.4, "HISS": -22.3, "HSE06, relaxed": -19.4}, "range_in_decades": 2.8, "log10_of_D_at_the_edge": {"r²SCAN": -21.0, "HSE06": -23.5, "DD-PBE0": -34.3, "HISS": -29.2, "HSE06, relaxed": -24.3}}, "300 °C": {"log10_of_D_in_cm²/s": {"HSE06": -16.3, "DD-PBE0": -17.0, "HISS": -18.5, "HSE06, relaxed": -16.3}, "range_in_decades": 2.2}, "400 °C": {"log10_of_D_in_cm²/s": {"r²SCAN": -15.2, "HSE06": -14.2, "DD-PBE0": -14.6, "HISS": -15.9, "HSE06, relaxed": -14.1}, "range_in_decades": 1.8, "log10_of_D_at_the_edge": {"r²SCAN": -15.2, "HSE06": -16.8, "DD-PBE0": -24.3, "HISS": -20.7, "HSE06, relaxed": -17.3}}}, "Arrhenius_fit_of_D": {"activation_energy_eV": {"r²SCAN": 1.86, "HSE06": 1.67, "DD-PBE0": 1.83, "HISS": 2.03, "HSE06, relaxed": 1.68}, "log10_of_D0_in_cm²/s": {"r²SCAN": -1.2, "HSE06": -1.6, "DD-PBE0": -0.9, "HISS": -0.7, "HSE06, relaxed": -1.5}}, "notes": ["The defect was undone at 52 minima of charge +2, and gains of up to 0.64 eV were added back at 152 of all 669. Without that, r²SCAN's barrier in the search would be 2.09 eV and not 1.83."], "run_times": ["rough r²SCAN relaxations of a search, in our DFT code, 205 runs (180 atoms): 42 to 1,552 s each on 4 vCPUs (AMD EPYC, Intel Xeon).", "rough r²SCAN searches for saddles, from guesses or nudged elastic bands, with their descents, in our DFT code, 399 runs (179 atoms): 125 to 5,762 s each on 4 vCPUs (AMD EPYC, Intel Xeon).", "rough r²SCAN nudged elastic bands with twice the images, and their saddles and descents, in our DFT code, 4 runs (179 atoms): 1,053 to 1,370 s each on 8 vCPUs (AMD EPYC).", "r²SCAN relaxation and single point, in our DFT code, 6 runs (179 atoms): 233 to 722 s each on 8 vCPUs (Intel Xeon).", "single points in HSE06, DD-PBE0, HISS, with the search for lower states, in our DFT code, 18 runs (179 atoms): 37 to 68 s each on one H100.", "HSE06 relaxation and single point, in our DFT code, 6 runs (179 atoms): 21 to 30 s each on one H100.", "the whole cell's rough r²SCAN force constants, by finite differences, in our DFT code, 18 runs (179 atoms): 125 to 183 s each on one H100.", "r²SCAN saddle search and single point, in our DFT code, 12 runs (179 atoms): 196 to 629 s each on 8 vCPUs (AMD EPYC, Intel Xeon).", "HSE06 saddle search and single point, in our DFT code, 12 runs (179 atoms): 25 to 34 s each on one H100.", "the molecule O₂ in each method, in our DFT code (2 atoms): 46 s on one H200."]}